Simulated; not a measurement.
{"series": "Reactions of MoCl4 in the gas: oxidative addition", "what_changes": "the other molecule", "about": "These values are gathered from the members' own records, and the series may have further members that aren't given here. A pair of members is compared in the methods that have both. The methods disagree on it if two put it in opposite orders, each by more than any stated margin, and it's otherwise too close to tell if one is within that margin. Signs are counted likewise. A percentage is null where the mean size is within the margin. Agreement between methods doesn't show that they're right.", "quantities": [{"quantity": "the reaction's enthalpy at 298 K, in kJ/mol", "methods_and_checks": ["Single points in def2-TZVPD in PySCF, on ωB97X-D3(BJ) structures (or in a few cases ωB97X-V's) that the learned potential OrbMol-v2 proposed, with harmonic thermal terms. Each is one reaction of free molecules in the gas, which was listed by rule, and the pair may react faster in another way. Against measurements on small molecules, ωB97M-V missed three of our five marks. Its reaction enthalpies are off by 7 kJ/mol on average (8%) in 27 cases with no transition metal, which passed, and by 20 (24%) in 14 with one, which missed. Its 16 rates of abstraction are off threefold on average, which passed. Its 12 other rates are off twentyfold, and their changes between like cases by 106%, which missed. The worst are its only two of transition metals: Ti(NMe2)4 with NH3 is ten million times too slow, for no known reason, and Fe(CO)4 with H2, which changes spin, 20,000 times too fast. Its 20 activation energies are off by 7 kJ/mol (42%), which missed. In that order CCSD(T), which lacks that Ti case, is off by 6%, 16%, elevenfold, eightfold and 21%. Four more cases have no calculated rate. Nearly all the rates are of silanes and germanes, and none is of Mo, W, Ru, Rh or Ir, nor of an exchange between centres, a silylation, an addition to an oxo or a transfer of O."], "members": [{"member": "MoCl4 + CH3OH → MoH(CH3O)Cl4 (MoCl4 as a triplet)", "note": "Its own record has doubts.", "ωB97M-V": 126.7, "PW6B95-D3(BJ)": 104.0, "PBE0-D3(BJ)": 102.9, "r²SCAN-D4": 57.9}, {"member": "MoCl4 + Cl2 → MoCl6 (MoCl4 as a triplet)", "note": "Its own record has doubts.", "ωB97M-V": -0.4, "PW6B95-D3(BJ)": -60.2, "PBE0-D3(BJ)": -60.5, "r²SCAN-D4": -128.3}, {"member": "MoCl4 + GeH4 → MoH(GeH3)Cl4 (MoCl4 as a triplet)", "note": "Its own record has doubts.", "ωB97M-V": 128.9, "PW6B95-D3(BJ)": 112.4, "PBE0-D3(BJ)": 113.5, "r²SCAN-D4": 105.2}, {"member": "MoCl4 + H2 → MoH2Cl4 (MoCl4 as a triplet)", "note": "Its own record has doubts.", "ωB97M-V": 163.4, "PW6B95-D3(BJ)": 151.8, "PBE0-D3(BJ)": 145.0, "r²SCAN-D4": 128.6}, {"member": "MoCl4 + H2O → MoH(OH)Cl4 (MoCl4 as a triplet)", "note": "Its own record has doubts.", "ωB97M-V": 135.4, "PW6B95-D3(BJ)": 115.3, "PBE0-D3(BJ)": 112.3, "r²SCAN-D4": 71.1}, {"member": "MoCl4 + H2S → MoH(SH)Cl4 (MoCl4 as a triplet)", "note": "Its own record has doubts.", "ωB97M-V": 135.4, "PW6B95-D3(BJ)": 105.6, "PBE0-D3(BJ)": 100.8, "r²SCAN-D4": 78.3}, {"member": "MoCl4 + N2H4 → Mo(NH2)2Cl4 (MoCl4 as a triplet)", "note": "Its own record has doubts.", "ωB97M-V": -40.3, "PW6B95-D3(BJ)": -73.1, "PBE0-D3(BJ)": -69.6, "r²SCAN-D4": -129.0}, {"member": "MoCl4 + NH3 → MoH(NH2)Cl4 (MoCl4 as a triplet)", "note": "Its own record has doubts.", "ωB97M-V": 126.8, "PW6B95-D3(BJ)": 110.1, "PBE0-D3(BJ)": 104.9, "r²SCAN-D4": 77.3}, {"member": "MoCl4 + Si2H6 → Mo(SiH3)2Cl4 (MoCl4 as a triplet)", "ωB97M-V": 108.7, "PW6B95-D3(BJ)": 92.0, "PBE0-D3(BJ)": 104.9, "r²SCAN-D4": 107.6}, {"member": "MoCl4 + SiH4 → MoH(SiH3)Cl4 (MoCl4 as a triplet)", "note": "Its own record has doubts.", "ωB97M-V": 133.4, "PW6B95-D3(BJ)": 118.2, "PBE0-D3(BJ)": 117.3, "r²SCAN-D4": 112.3}, {"member": "MoCl4 + SiHCl3 → MoH(SiCl3)Cl4 (MoCl4 as a triplet)", "ωB97M-V": 149.6, "PW6B95-D3(BJ)": 126.6, "PBE0-D3(BJ)": 125.8, "r²SCAN-D4": 118.5}], "agreement": {"margin": 4.0, "all methods": {"on_each_member's_sign": {"agree": 10, "disagree": 0, "too_close_to_tell": 1}, "on_each_pair's_order": {"agree": 37, "disagree": 9, "too_close_to_tell": 9}}, "PW6B95-D3(BJ) against ωB97M-V": {"on_each_member's_sign": {"agree": 10, "disagree": 0, "too_close_to_tell": 1}, "on_each_pair's_order": {"agree": 45, "disagree": 2, "too_close_to_tell": 8}, "mean_difference": -24.1, "mean_absolute_difference_as_percent_of_the_mean_size": 21.2, "mean_absolute_difference_in_changes_between_members_as_percent_of_their_mean_size": 21.5}, "PBE0-D3(BJ) against ωB97M-V": {"on_each_member's_sign": {"agree": 10, "disagree": 0, "too_close_to_tell": 1}, "on_each_pair's_order": {"agree": 41, "disagree": 3, "too_close_to_tell": 11}, "mean_difference": -24.6, "mean_absolute_difference_as_percent_of_the_mean_size": 21.6, "mean_absolute_difference_in_changes_between_members_as_percent_of_their_mean_size": 23.8}, "r²SCAN-D4 against ωB97M-V": {"on_each_member's_sign": {"agree": 10, "disagree": 0, "too_close_to_tell": 1}, "on_each_pair's_order": {"agree": 39, "disagree": 7, "too_close_to_tell": 9}, "mean_difference": -51.6, "mean_absolute_difference_as_percent_of_the_mean_size": 45.5, "mean_absolute_difference_in_changes_between_members_as_percent_of_their_mean_size": 65.5}}}, {"quantity": "the enthalpy of the fastest path's highest saddle over the free reactants at 298 K, in kJ/mol", "methods_and_checks": ["Single points in def2-TZVPD in PySCF, on ωB97X-D3(BJ) structures (or in a few cases ωB97X-V's) that the learned potential OrbMol-v2 proposed, with harmonic thermal terms. Each is one reaction of free molecules in the gas, which was listed by rule, and the pair may react faster in another way. Against measurements on small molecules, ωB97M-V missed three of our five marks. Its reaction enthalpies are off by 7 kJ/mol on average (8%) in 27 cases with no transition metal, which passed, and by 20 (24%) in 14 with one, which missed. Its 16 rates of abstraction are off threefold on average, which passed. Its 12 other rates are off twentyfold, and their changes between like cases by 106%, which missed. The worst are its only two of transition metals: Ti(NMe2)4 with NH3 is ten million times too slow, for no known reason, and Fe(CO)4 with H2, which changes spin, 20,000 times too fast. Its 20 activation energies are off by 7 kJ/mol (42%), which missed. In that order CCSD(T), which lacks that Ti case, is off by 6%, 16%, elevenfold, eightfold and 21%. Four more cases have no calculated rate. Nearly all the rates are of silanes and germanes, and none is of Mo, W, Ru, Rh or Ir, nor of an exchange between centres, a silylation, an addition to an oxo or a transfer of O."], "members": [{"member": "MoCl4 + H2 → MoH2Cl4 (MoCl4 as a triplet)", "note": "Its own record has doubts.", "ωB97M-V": 212.3, "PW6B95-D3(BJ)": 200.6, "PBE0-D3(BJ)": 193.2, "r²SCAN-D4": 179.1}, {"member": "MoCl4 + H2O → MoH(OH)Cl4 (MoCl4 as a triplet)", "note": "Its own record has doubts.", "ωB97M-V": 220.2, "PW6B95-D3(BJ)": 205.1, "PBE0-D3(BJ)": 203.9, "r²SCAN-D4": 170.0}, {"member": "MoCl4 + H2S → MoH(SH)Cl4 (MoCl4 as a triplet)", "note": "Its own record has doubts.", "ωB97M-V": 131.5, "PW6B95-D3(BJ)": 106.2, "PBE0-D3(BJ)": 102.4, "r²SCAN-D4": 84.6}, {"member": "MoCl4 + N2H4 → Mo(NH2)2Cl4 (MoCl4 as a triplet)", "note": "Its own record has doubts.", "ωB97M-V": 63.8, "PW6B95-D3(BJ)": 44.5, "PBE0-D3(BJ)": 43.8, "r²SCAN-D4": 1.8}, {"member": "MoCl4 + NH3 → MoH(NH2)Cl4 (MoCl4 as a triplet)", "note": "Its own record has doubts.", "ωB97M-V": 177.7, "PW6B95-D3(BJ)": 163.7, "PBE0-D3(BJ)": 159.6, "r²SCAN-D4": 139.0}], "agreement": {"margin": 4.0, "all methods": {"on_each_member's_sign": {"agree": 4, "disagree": 0, "too_close_to_tell": 1}, "on_each_pair's_order": {"agree": 9, "disagree": 1}}, "PW6B95-D3(BJ) against ωB97M-V": {"on_each_member's_sign": {"agree": 5, "disagree": 0}, "on_each_pair's_order": {"agree": 10, "disagree": 0}, "mean_difference": -17.1, "mean_absolute_difference_as_percent_of_the_mean_size": 10.6, "mean_absolute_difference_in_changes_between_members_as_percent_of_their_mean_size": 8.3}, "PBE0-D3(BJ) against ωB97M-V": {"on_each_member's_sign": {"agree": 5, "disagree": 0}, "on_each_pair's_order": {"agree": 10, "disagree": 0}, "mean_difference": -20.5, "mean_absolute_difference_as_percent_of_the_mean_size": 12.7, "mean_absolute_difference_in_changes_between_members_as_percent_of_their_mean_size": 7.0}, "r²SCAN-D4 against ωB97M-V": {"on_each_member's_sign": {"agree": 4, "disagree": 0, "too_close_to_tell": 1}, "on_each_pair's_order": {"agree": 9, "disagree": 1}, "mean_difference": -46.2, "mean_absolute_difference_as_percent_of_the_mean_size": 28.7, "mean_absolute_difference_in_changes_between_members_as_percent_of_their_mean_size": 17.6}}}]}